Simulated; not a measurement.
{"title": "Zn dissolved in Ti₂AlC", "series": ["Guests in Ti₂AlC, between the sites", "Guests in Ti₂AlC, on the Al site", "Guests in Ti₂AlC, on the C site", "Guests in Ti₂AlC, on the Ti site", "Zn in conducting carbides, between the sites", "Zn in conducting carbides, on a metal's site", "Zn in conducting carbides, on a non-metal's site"], "method": "Plane-wave PAW DFT in our DFT code, in a neutral periodic cell of the ideal crystal, of fixed size, at 0 K, with no zero-point energy or spin–orbit coupling. The learned potential PET-OMat-S 1.0 proposed starting structures, and gives none of the values. r²SCAN relaxed them with quicker settings: a 2×2×2 k-mesh, a smearing of 0.2 eV, coarser grids, larger cores for a host's late metals, and plane waves that fade out around 390 eV. r²SCAN's energies are single points at those structures, on a 6×6×5 mesh (interpolated from a coarser one) with that cutoff at 390 eV and a search for lower electronic and magnetic states, and are extrapolated from a smearing of 0.1 eV to none. PBEsol, RPBE and optB86b-vdW gave single points on the coarse mesh, with spin only where r²SCAN has moments and with those structures stretched to each one's own lattice, and take r²SCAN's correction for the mesh.", "definitions": "A solution energy is that of putting one guest atom in the crystal, and is positive where that costs energy. The guest comes from hexagonal close-packed Zn. A removed host atom joins its own pure element (hexagonal close-packed Ti; face-centred cubic Al; diamond), so energies for different sites aren't for one equilibrium. A relaxation volume is by how much the defect would swell the crystal at a fixed shape (which the bulk modulus also assumes), from the cell's pressure. The strain energy is roughly what that swelling would take off the solution energy, and hasn't been taken off.", "known_errors": "These solution energies haven't been checked against measurements. In tests, a final mesh 1.6 times as dense moved 9 solution energies by 0.03 eV on average (0.9% of their size, and 0.06 eV at most). Cells of twice the size moved 15 solution energies by 0.05 eV on average (1.4% of their size, and 0.19 eV at most). VASP in our DFT code's place moved 9 solution energies by 0.01 eV on average (0.3% of their size, and 0.03 eV at most).", "host": {"name": "Ti₂AlC", "structure": "layered MAX phase", "space_group": "P6_3/mmc (194)", "r²SCAN lattice constants, Å": [3.055, 3.055, 13.717], "r²SCAN bulk modulus, GPa": 147, "supercell": "128 sites, at least 12.22 Å from their images", "formation energy, eV per atom": {"r²SCAN": -0.83, "PBEsol": -0.77, "RPBE": -0.74, "optB86b-vdW": -0.77}, "r²SCAN mean Bader charges, e": {"Ti": 1.45, "Al": -0.82, "C": -2.07}}, "sites": {"on the Ti site": {"solution energy, eV": {"against pure Ti": {"r²SCAN": 3.16, "PBEsol": 3.17, "RPBE": 3.04, "optB86b-vdW": 3.09}}, "agreement": "r²SCAN, PBEsol, RPBE and optB86b-vdW put it from 3.04 to 3.17 eV, a spread of 4% of r²SCAN's value.", "in r²SCAN": {"guest's nearest atoms' distances, Å": {"C": [2.22, 2.22, 2.23], "Al": [2.84, 2.84, 2.84]}, "guest's Bader charge, e": 0.29, "guest's Bader volume, Å³": 13.8, "guest's moment, μB": 0.0, "relaxation volume, Å³": -0.8, "those distances in the perfect crystal, Å": {"C": [2.1, 2.1, 2.1]}, "guest's distance from the site, Å": 0.1, "largest move of a host atom, Å": 0.07, "strain energy of the fixed cell, eV": 0.0, "atoms around the guest (x y z from it, Å)": "C 1.57 -0.90 1.29; C -1.57 -0.90 1.29; C 0.00 1.82 1.29; Al -1.55 0.90 -2.20; Al 1.55 0.90 -2.20; Al 0.00 -1.80 -2.20; Ti 0.00 -1.73 2.37; Ti -1.50 0.87 2.37; Ti 1.50 0.87 2.37; Ti 1.53 -2.63 0.10; Ti -1.53 -2.63 0.10; Ti 3.05 0.00 0.10; Ti -3.05 0.00 0.10; Ti 1.51 2.64 0.10; Ti -1.52 2.64 0.10"}}, "on the Al site": {"solution energy, eV": {"against pure Al": {"r²SCAN": 0.72, "PBEsol": 0.72, "RPBE": 0.66, "optB86b-vdW": 0.7}}, "agreement": "r²SCAN, PBEsol, RPBE and optB86b-vdW put it from 0.66 to 0.72 eV, a spread of 8% of r²SCAN's value.", "in r²SCAN": {"guest's nearest atoms' distances, Å": {"Ti": [2.88, 2.88, 2.88, 2.88, 2.88, 2.88], "Al": [3.03, 3.04, 3.04, 3.04, 3.04, 3.04]}, "guest's Bader charge, e": -0.99, "guest's Bader volume, Å³": 21.5, "guest's moment, μB": 0.0, "relaxation volume, Å³": -0.1, "those distances in the perfect crystal, Å": {"Ti": [2.89, 2.89, 2.89, 2.89, 2.89, 2.89], "Al": [3.05, 3.05, 3.05, 3.05, 3.05, 3.05]}, "guest's distance from the site, Å": 0.0, "largest move of a host atom, Å": 0.02, "strain energy of the fixed cell, eV": 0.0, "atoms around the guest (x y z from it, Å)": "Ti -1.52 -0.88 -2.28; Ti 1.52 -0.88 -2.28; Ti 1.52 -0.87 2.28; Ti -1.52 -0.87 2.28; Ti 0.00 1.76 -2.28; Ti 0.00 1.76 2.28; Al -3.03 0.01 0.00; Al 3.04 0.01 0.00; Al 1.51 -2.63 0.00; Al -1.51 -2.63 0.00; Al 1.52 2.63 0.00; Al -1.52 2.63 0.00"}}, "on the C site": {"solution energy, eV": {"against pure C": {"r²SCAN": 5.83, "PBEsol": 5.55, "RPBE": 5.49, "optB86b-vdW": 5.49}}, "agreement": "r²SCAN, PBEsol, RPBE and optB86b-vdW put it from 5.49 to 5.83 eV, a spread of 6% of r²SCAN's value.", "in r²SCAN": {"guest's nearest atoms' distances, Å": {"Ti": [2.36, 2.36, 2.36, 2.36, 2.36, 2.36]}, "guest's Bader charge, e": -1.22, "guest's Bader volume, Å³": 17.6, "guest's moment, μB": 0.0, "relaxation volume, Å³": 15.1, "those distances in the perfect crystal, Å": {"Ti": [2.1, 2.1, 2.1, 2.1, 2.1, 2.1]}, "guest's distance from the site, Å": 0.0, "largest move of a host atom, Å": 0.26, "strain energy of the fixed cell, eV": 0.06, "atoms around the guest (x y z from it, Å)": "Ti 0.00 -1.99 -1.27; Ti 0.00 1.99 1.27; Ti 1.73 0.99 -1.27; Ti -1.73 0.99 -1.27; Ti 1.73 -0.99 1.27; Ti -1.73 -0.99 1.27; C 1.54 -2.67 0.00; C -1.54 -2.67 0.00; C -1.54 2.67 0.00; C 1.54 2.67 0.00; C 3.08 0.00 0.00; C -3.08 0.00 0.00"}}, "added, as an interstitial": {"solution energy, eV": {"r²SCAN": 0.44, "PBEsol": 0.47, "RPBE": 0.6, "optB86b-vdW": 0.48}, "agreement": "r²SCAN, PBEsol, RPBE and optB86b-vdW put it from 0.44 to 0.60 eV, a spread of 36% of r²SCAN's value.", "in r²SCAN": {"form": "The guest lies off the sites, 1.76 Å from the nearest.", "guest's nearest atoms' distances, Å": {"Al": [2.29, 2.29, 2.29], "Ti": [2.85, 2.85, 2.85, 2.85, 2.85, 2.85]}, "guest's Bader charge, e": -2.17, "guest's Bader volume, Å³": 23.4, "guest's moment, μB": 0.0, "relaxation volume, Å³": 9.8, "atoms around the guest (x y z from it, Å)": "Al -0.01 -2.29 0.00; Al -1.97 1.18 0.00; Al 1.98 1.15 0.00; Ti -1.53 -0.88 2.23; Ti 0.00 1.77 2.23; Ti 1.53 -0.88 2.23; Ti -1.53 -0.88 -2.24; Ti 0.00 1.77 -2.24; Ti 1.53 -0.88 -2.24; C 0.00 0.00 3.39; C 0.00 0.00 -3.40", "strain energy of the fixed cell, eV": 0.02}}}, "run_times": ["r²SCAN relaxation of the perfect supercell, in our DFT code (128 atoms): 74 s on 16 vCPUs (AMD EPYC).", "r²SCAN single points at the full cutoff, on the fine mesh with a search for lower electronic states, and on the coarse mesh, in our DFT code (128 atoms): 352 s on 32 vCPUs (AMD EPYC).", "single points in PBEsol, RPBE, optB86b-vdW, in our DFT code (128 atoms): 175 s on 8 vCPUs (AMD EPYC).", "relaxations of a reference crystal or molecule in each functional, in our DFT code, 10 runs (1 to 8 atoms): 4 to 49 s each on 8 vCPUs (AMD EPYC, Intel Xeon).", "a search for single sites' forms with the learned potential PET-OMat-S 1.0, which only proposes structures, 3 runs (128 atoms): 63 to 93 s each on 4 vCPUs (AMD EPYC, Intel Xeon).", "r²SCAN relaxations of one site, in our DFT code, 3 runs (128 atoms): 108 to 197 s each on 8 vCPUs (AMD EPYC 9755).", "r²SCAN single points at the full cutoff, on the fine mesh with a search for lower electronic states, and on the coarse mesh, in our DFT code, 7 runs (128 to 129 atoms): 31 to 59 s each on one H100.", "single points in PBEsol, RPBE, optB86b-vdW, in our DFT code, 4 runs (128 to 129 atoms): 11 to 27 s each on one H100.", "a search for forms and paths with the learned potential PET-OMat-S 1.0, which only proposes structures (129 atoms): 814 s on 8 vCPUs (Intel Xeon).", "a stretch of the search for the lowest path, which is many r²SCAN relaxations and elastic bands, in our DFT code (129 atoms): 311 s on one H100."]}